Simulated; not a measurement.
{"material": "Fm-3m NiSi₂(110) on F-43m TiPtGe(110)", "family": "metals on semiconductors and insulators", "design": {"substrate": "TiPtGe", "film": "NiSi2", "fit": 1}, "method": "One abrupt interface between two stoichiometric slabs in vacuum, at 0 K, with the film strained to the substrate. Indices are on the axes of each space group's standard setting. Each crystal was relaxed beforehand in r²SCAN+rVV10 in VASP. The learned potential PET-MAD ranked its faces and endings, and with D3 chose the arrangement, and but for magnetic metals and some other magnets set the film's thinning and inner displacements and each slab's far face, which DFT holds as they are. r²SCAN+rVV10 in our DFT code (PAW, 480 eV, dipole correction) relaxed up to 6 Å on each side of the interface, and the same atoms of each slab alone, for up to three pairs of endings. The values are those of the pair with the highest work of separation less the cost of its two cuts, which is the potential's less what the bare slabs gain in DFT. Band edges are those of the unstrained bulk crystals in HSE06, plus any spin–orbit shift from r²SCAN in VASP, lined up by the atoms' potentials in each slab's middle, and followed to the interface along any field there.", "check_against_measurements": {"summary": "The barriers were compared with published measurements on 249 pairs, whatever face was measured and with a pair's two barriers related by its measured gap, and were 0.45 eV off for electrons and 0.53 for holes (root mean square), with the largest misses on wide gaps. Their differences between two substrates under one metal beat predicting none, though for electrons only narrowly without the gaps of over 5 eV, but those between two metals on one substrate didn't: they were 0.44 eV off against 0.38, though 70% of those measured at 0.2 eV or more had the right sign. The works were compared with those of 62 pairs, mostly from liquid drops on ceramics or glass and then raised by 28% (the median by which the solid metals' calculated surface energies exceed their liquids' measured surface tensions), and were 0.76 J/m² too high on average, most of all on nitrides, SiC and diamond, and their differences were worse than predicting none (1.04 against 0.54 J/m²). The dipole is unchecked. Where two metals' barriers were calculated to differ by 0.65 eV or more, the measured difference was typically a third of that, so a ranking of metals is the calculation's, and may not hold in real contacts. The 25 electron barriers that were calculated at 0.6 eV or less, with 1.5 eV or more for holes, were 0.5 eV too low on average. About a fifth of the library was added after this comparison: most of its magnets, ordered alloys and semimetals, every crystal of over 24 atoms, and those with Pr, Nd or a noble gas. Eleven electron barriers with those metals, seven of them Cr's, were then 0.77 eV off, or 0.43 without Cr on BN, which was 2.2 eV too low. Three more were stopped unfinished.", "properties": {"electron barrier": {"bar": "missed, with an error in a change of substrate of 0.63 eV, against a bar of 0.40 and 1.31 for predicting no change", "least_change_taken_as_resolved": "0.65 eV"}, "hole barrier": {"bar": "missed, with an error in a change of substrate of 0.80 eV, against a bar of 0.40 and 1.71 for predicting no change", "least_change_taken_as_resolved": "0.8 eV"}}, "failed": {"a barrier's change between two metals on one substrate": "an error of 0.44 eV, against a bar of 0.40 and 0.38 for predicting no change", "work of separation": "an error in a change of 1.04 J/m², against a bar of 0.45 and 0.54 for predicting no change"}}, "known_limit": "Against measurements of liquid metals on crystals with a gap, this method's works of separation did worse than predicting no change. They are those of ideal, clean faces, and can be many times the measured ones, above all on diamond, SiC and nitrides. Our DFT code often warns that a k-mesh, which is shifted off Γ, lacks the crystal's symmetry. For 107 bulk crystals with that warning, the HSE06 gaps were within 0.1 eV of VASP's. Its effect on the slabs is untested.", "warnings": ["Nothing tests how far the two crystals would react in time, or whether this interface could be grown. Other faces, endings or oxygen contents can give very different values."], "caution": "Some of these results are doubtful; see the notes after them.", "substrate": {"formula": "TiPtGe", "space_group": "F-43m", "lattice_lengths_A": [5.937, 5.937, 5.937], "face": "(110)", "cells_in_the_ending": 1, "outer_planes_before_relaxing": "TiPtGe, TiPtGe at 2.1 Å", "on_the_relaxed_bare_face": "each element's outermost atom lies at a depth of 0.0 Å for Ge, 0.1 Å for Ti and 0.2 Å for Pt", "hse06_gap_eV": 1.5, "r2scan_rvv10_gap_without_spin_orbit_coupling_eV": 1.1, "spin_orbit_coupling_included": true, "bare_ionisation_energy_eV": 4.76, "bare_electron_affinity_eV": 3.25}, "film": {"formula": "NiSi2", "space_group": "Fm-3m", "lattice_lengths_A": [5.375, 5.375, 5.375], "face": "(110)", "cells_in_the_ending": 1, "outer_planes_before_relaxing": "NiSi₂, NiSi₂ at 1.9 Å", "on_the_relaxed_bare_face": "each element's outermost atom lies at a depth of 0.0 Å for Si and 0.1 Å for Ni", "note": "The lattice lengths are the unstrained crystal's, and the bare levels the strained film's.", "bare_work_function_eV": 4.58}, "fit": "4 cells of NiSi₂(110) on 3 of TiPtGe(110), with [1-10] along [1-1-2], in 74.8 Å² and 183 atoms; the film is strained by −4.3% and −4.3% in the plane and +4.3% along its normal", "values": {"electron_barrier_eV": 0.86, "hole_barrier_eV": 0.64, "work_of_separation_J_per_m2": 2.59, "shortest_distance_across_A": 2.46, "interface_dipole_eV": 0.46}, "standard_errors": {}, "definitions": {"electron_barrier_eV": "The substrate's conduction edge less the Fermi level.", "hole_barrier_eV": "The Fermi level less the substrate's valence edge.", "work_of_separation_J_per_m2": "The energy to part the interface into two relaxed slabs, with the film still strained.", "shortest_distance_across_A": "The shortest distance between an atom of the substrate and one of the film.", "interface_dipole_eV": "How far joining raises the film's levels against the substrate's, from where a common vacuum level puts them."}, "search": ["the learned potential PET-MAD, with D3's dispersion, relaxed 32 placings, and has a work of separation of 2.77 J/m² for this one", "TiPtGe ends, before relaxing and in one cell of its face, in TiPtGe, TiPtGe at 2.1 Å", "NiSi₂ ends, before relaxing and in one cell of its face, in NiSi₂, NiSi₂ at 1.9 Å"], "other_endings": [], "bonding": "shortest distance across 2.46 Å (Si–Pt, the film's atom first); contacts within 1.17 times their covalent radii and 0.7 Å of both atoms' shortest: Si–Pt 6.7 per nm² at 2.46–2.88 Å, Si–Ti 8.0 per nm² at 2.49–2.94 Å, Si–Ge 2.7 per nm² at 2.52–2.54 Å, Ni–Ge 2.7 per nm² at 2.53–2.55 Å, Ni–Pt 2.7 per nm² at 2.65–2.66 Å, Ni–Ti 5.3 per nm² at 2.68–2.98 Å", "structure": {"cell_A": [[4.198, 5.937, 0.0], [-8.396, 5.937, 0.0], [0.0, 0.0, 48.0]], "symbols": "Ti Pt Ge Ti Pt Ge Ti Pt Ge Ti Pt Ge Ti Pt Ge Ti Pt Ge Ti Pt Ge Ti Pt Ge Ti Pt Ge Ti Pt Ge Ti Pt Ge Ti Pt Ge Ti Pt Ge Ti Pt Ge Ti Pt Ge Ti Pt Ge Ti Pt Ge Ti Pt Ge Ti Pt Ge Ti Pt Ge Ti Pt Ge Ti Pt Ge Ti Pt Ge Ti Pt Ge Ti Pt Ge Ti Pt Ge Ti Pt Ge Ti Pt Ge Ti Pt Ge Ti Pt Ge Ti Pt Ge Ti Pt Ge Ti Pt Ge Ni Si Si Ni Si Si Ni Si Si Ni Si Si Ni Si Si Ni Si Si Ni Si Si Ni Si Si Ni Si Si Ni Si Si Ni Si Si Ni Si Si Ni Si Si Ni Si Si Ni Si Si Ni Si Si Ni Si Si Ni Si Si Ni Si Si Ni Si Si Ni Si Si Ni Si Si Ni Si Si Ni Si Si Ni Si Si Ni Si Si Ni Si Si Ni Si Si", "substrate_atoms": 99, "positions_from_the_learned_potential_A": [[-4.2, 5.91, 6.6], [-2.1, 10.37, 6.67], [-4.2, 8.92, 6.5], [-2.1, 8.89, 8.63], [-4.2, 7.41, 8.66], [-2.1, 5.96, 8.66], [-4.2, 5.94, 10.75], [-6.3, 4.46, 10.73], [-4.2, 8.91, 10.75], [-2.1, 8.91, 12.83], [-4.2, 7.42, 12.83], [-2.1, 5.94, 12.83], [-4.2, 5.94, 14.93], [-2.1, 10.39, 14.93], [-4.2, 8.91, 14.93], [-2.1, 8.91, 17.03], [-4.2, 7.42, 17.03], [-2.1, 5.94, 17.03], [-4.2, 5.94, 19.13], [-2.1, 10.39, 19.13], [-4.2, 8.91, 19.13], [-2.1, 8.91, 21.23], [-4.2, 7.42, 21.23], [-2.1, 5.94, 21.23], [-4.19, 5.94, 23.31], [-6.29, 4.45, 23.31], [-4.2, 8.93, 23.29], [-2.08, 8.89, 25.38], [-4.21, 7.45, 25.35], [-2.1, 5.94, 25.41], [-4.25, 6.1, 27.56], [-6.26, 4.44, 27.46], [-4.17, 8.88, 27.49], [-4.2, 11.85, 6.6], [2.1, 4.44, 6.67], [0.0, 2.99, 6.5], [-6.3, 8.89, 8.63], [-0.0, 1.47, 8.66], [-6.3, 5.96, 8.66], [0.0, 0.0, 10.75], [2.1, 4.46, 10.73], [0.0, 2.97, 10.75], [2.1, 2.97, 12.83], [0.0, 1.48, 12.83], [-6.3, 5.94, 12.83], [0.0, 0.0, 14.93], [2.1, 4.45, 14.93], [-0.0, 2.97, 14.93], [-6.3, 8.91, 17.03], [-0.0, 1.48, 17.03], [-6.3, 5.94, 17.03], [0.0, 0.0, 19.13], [2.1, 4.45, 19.13], [-0.0, 2.97, 19.13], [2.1, 2.97, 21.23], [-0.0, 1.48, 21.23], [-6.3, 5.94, 21.23], [4.19, 5.93, 23.31], [2.09, 4.45, 23.34], [0.0, 2.97, 23.3], [2.09, 2.95, 25.42], [-0.01, 1.44, 25.36], [-6.29, 5.93, 25.39], [-8.37, 5.93, 27.53], [2.08, 4.36, 27.59], [-0.14, 2.92, 27.39], [0.0, 5.91, 6.6], [-2.1, 4.44, 6.67], [-4.2, 2.99, 6.5], [-2.1, 2.96, 8.63], [-0.0, 7.41, 8.66], [2.1, 5.96, 8.66], [0.0, 5.94, 10.75], [-2.1, 4.46, 10.73], [-4.2, 2.97, 10.75], [-2.1, 2.97, 12.83], [0.0, 7.42, 12.83], [2.1, 5.94, 12.83], [-0.0, 5.94, 14.93], [-2.1, 4.45, 14.93], [0.0, 8.91, 14.93], [-2.1, 2.97, 17.03], [0.0, 7.42, 17.03], [2.1, 5.94, 17.03], [-0.0, 5.94, 19.13], [-2.1, 4.45, 19.13], [0.0, 8.91, 19.13], [-2.1, 2.97, 21.23], [0.0, 7.42, 21.23], [2.1, 5.94, 21.23], [0.01, 5.95, 23.33], [-2.1, 4.46, 23.32], [-4.19, 2.97, 23.3], [-2.09, 3.0, 25.41], [0.02, 7.4, 25.41], [2.1, 5.88, 25.47], [0.05, 6.02, 27.58], [-2.1, 4.6, 27.6], [-4.07, 3.02, 27.38], [-3.11, 8.03, 41.38], [-0.93, 8.72, 41.49], [1.01, 7.34, 41.5], [0.04, 8.03, 39.38], [0.07, 5.78, 39.53], [-2.09, 7.3, 39.53], [-3.11, 8.02, 37.52], [-0.99, 8.75, 37.51], [1.06, 7.3, 37.51], [0.03, 8.02, 35.57], [0.07, 5.77, 35.57], [-2.1, 7.31, 35.57], [-3.1, 8.01, 33.6], [-0.97, 8.72, 33.59], [1.04, 7.32, 33.61], [0.05, 8.04, 31.63], [0.05, 5.8, 31.71], [-2.11, 7.31, 31.58], [-3.18, 8.01, 29.62], [-1.01, 8.75, 29.65], [1.09, 7.41, 29.55], [1.09, 5.06, 41.38], [3.27, 5.75, 41.49], [-3.19, 10.31, 41.5], [-4.16, 10.99, 39.38], [-4.13, 8.75, 39.53], [2.11, 4.34, 39.53], [1.09, 5.06, 37.52], [3.21, 5.78, 37.51], [-3.14, 10.27, 37.51], [-4.16, 10.99, 35.57], [-4.12, 8.74, 35.57], [2.1, 4.34, 35.57], [1.08, 5.05, 33.66], [3.21, 5.77, 33.63], [-3.12, 10.25, 33.63], [-4.16, 10.97, 31.77], [-4.12, 8.72, 31.61], [2.11, 4.33, 31.71], [1.07, 5.14, 29.88], [3.2, 5.76, 29.79], [-3.18, 10.32, 29.72], [-5.21, 5.06, 41.38], [-3.03, 5.75, 41.49], [-1.09, 4.38, 41.5], [-2.06, 5.06, 39.38], [-2.03, 2.81, 39.53], [-4.19, 4.34, 39.53], [-5.21, 5.06, 37.52], [-3.09, 5.78, 37.51], [-1.04, 4.33, 37.51], [-2.06, 5.05, 35.57], [-2.02, 2.8, 35.57], [-4.2, 4.34, 35.57], [-5.2, 5.05, 33.64], [-3.05, 5.78, 33.61], [-1.04, 4.34, 33.62], [-2.07, 5.05, 31.68], [-1.97, 2.77, 31.55], [-4.2, 4.34, 31.66], [-5.24, 5.09, 29.82], [-3.0, 5.72, 29.69], [-1.0, 4.32, 29.73], [-1.01, 2.09, 41.38], [1.17, 2.78, 41.49], [-5.29, 7.34, 41.5], [-6.26, 8.03, 39.38], [-6.23, 5.78, 39.53], [0.01, 1.37, 39.53], [-1.01, 2.09, 37.52], [1.11, 2.81, 37.51], [-5.23, 7.3, 37.51], [-6.26, 8.02, 35.57], [-6.22, 5.77, 35.57], [-0.0, 1.37, 35.57], [-1.01, 2.08, 33.61], [1.12, 2.8, 33.62], [-5.24, 7.3, 33.63], [-6.25, 8.03, 31.74], [-6.24, 5.79, 31.69], [0.02, 1.36, 31.64], [-0.86, 2.06, 29.62], [1.27, 2.89, 29.52], [-5.33, 7.32, 29.68]], "relaxed_positions_A": [[-4.2, 5.91, 6.6], [-2.1, 10.37, 6.67], [-4.2, 8.92, 6.5], [-2.1, 8.89, 8.63], [-4.2, 7.41, 8.66], [-2.1, 5.96, 8.66], [-4.2, 5.94, 10.75], [-6.3, 4.46, 10.73], [-4.2, 8.91, 10.75], [-2.1, 8.91, 12.83], [-4.2, 7.42, 12.83], [-2.1, 5.94, 12.83], [-4.2, 5.94, 14.93], [-2.1, 10.39, 14.93], [-4.2, 8.91, 14.93], [-2.1, 8.91, 17.03], [-4.2, 7.42, 17.03], [-2.1, 5.94, 17.03], [-4.2, 5.94, 19.13], [-2.1, 10.39, 19.13], [-4.2, 8.91, 19.13], [-2.1, 8.91, 21.23], [-4.2, 7.42, 21.23], [-2.1, 5.94, 21.23], [-4.19, 5.96, 23.33], [-6.29, 4.46, 23.31], [-4.2, 8.93, 23.3], [-2.08, 8.95, 25.41], [-4.18, 7.47, 25.37], [-2.1, 5.96, 25.45], [-4.23, 6.16, 27.59], [-6.29, 4.62, 27.41], [-4.13, 8.93, 27.5], [-4.2, 11.85, 6.6], [2.1, 4.44, 6.67], [0.0, 2.99, 6.5], [-6.3, 8.89, 8.63], [-0.0, 1.47, 8.66], [-6.3, 5.96, 8.66], [0.0, 0.0, 10.75], [2.1, 4.46, 10.73], [0.0, 2.97, 10.75], [2.1, 2.97, 12.83], [0.0, 1.48, 12.83], [-6.3, 5.94, 12.83], [0.0, 0.0, 14.93], [2.1, 4.45, 14.93], [0.0, 2.97, 14.93], [-6.3, 8.91, 17.03], [0.0, 1.48, 17.03], [-6.3, 5.94, 17.03], [0.0, 0.0, 19.13], [2.1, 4.45, 19.13], [0.0, 2.97, 19.13], [2.1, 2.97, 21.23], [0.0, 1.48, 21.23], [-6.3, 5.94, 21.23], [4.19, 5.93, 23.31], [2.09, 4.46, 23.33], [-0.01, 2.98, 23.3], [2.09, 2.97, 25.42], [-0.03, 1.48, 25.36], [-6.29, 6.0, 25.36], [-8.44, 5.95, 27.54], [2.06, 4.38, 27.54], [-0.13, 2.92, 27.37], [0.0, 5.91, 6.6], [-2.1, 4.44, 6.67], [-4.2, 2.99, 6.5], [-2.1, 2.96, 8.63], [-0.0, 7.41, 8.66], [2.1, 5.96, 8.66], [0.0, 5.94, 10.75], [-2.1, 4.46, 10.73], [-4.2, 2.97, 10.75], [-2.1, 2.97, 12.83], [0.0, 7.42, 12.83], [2.1, 5.94, 12.83], [0.0, 5.94, 14.93], [-2.1, 4.45, 14.93], [0.0, 8.91, 14.93], [-2.1, 2.97, 17.03], [0.0, 7.42, 17.03], [2.1, 5.94, 17.03], [0.0, 5.94, 19.13], [-2.1, 4.45, 19.13], [0.0, 8.91, 19.13], [-2.1, 2.97, 21.23], [0.0, 7.42, 21.23], [2.1, 5.94, 21.23], [-0.0, 5.95, 23.34], [-2.1, 4.47, 23.33], [-4.2, 2.97, 23.32], [-2.12, 3.01, 25.43], [0.01, 7.42, 25.43], [2.09, 5.92, 25.47], [0.05, 6.03, 27.64], [-2.06, 4.56, 27.57], [-4.19, 3.13, 27.38], [-3.1, 7.97, 41.43], [-0.93, 8.66, 41.54], [1.02, 7.29, 41.55], [0.04, 7.97, 39.43], [0.07, 5.72, 39.58], [-2.08, 7.25, 39.58], [-3.11, 7.97, 37.57], [-0.98, 8.69, 37.56], [1.07, 7.24, 37.56], [0.04, 7.97, 35.62], [0.08, 5.71, 35.62], [-2.1, 7.25, 35.62], [-3.09, 7.96, 33.66], [-0.96, 8.7, 33.64], [1.05, 7.26, 33.64], [0.05, 8.0, 31.67], [0.07, 5.75, 31.76], [-2.1, 7.26, 31.61], [-3.2, 7.97, 29.68], [-1.02, 8.67, 29.65], [1.14, 7.3, 29.66], [1.1, 5.0, 41.43], [3.27, 5.69, 41.54], [-3.18, 10.26, 41.55], [-4.16, 10.94, 39.43], [-4.13, 8.69, 39.58], [2.11, 4.28, 39.58], [1.09, 5.0, 37.57], [3.22, 5.72, 37.56], [-3.13, 10.21, 37.56], [-4.16, 10.93, 35.62], [-4.12, 8.68, 35.62], [2.1, 4.28, 35.62], [1.08, 5.01, 33.71], [3.22, 5.72, 33.67], [-3.12, 10.21, 33.68], [-4.14, 10.91, 31.79], [-4.12, 8.66, 31.65], [2.11, 4.27, 31.77], [1.1, 5.05, 29.93], [3.23, 5.68, 29.84], [-3.16, 10.26, 29.68], [-5.2, 5.0, 41.43], [-3.02, 5.69, 41.54], [-1.08, 4.32, 41.55], [-2.06, 5.0, 39.43], [-2.03, 2.76, 39.58], [-4.18, 4.28, 39.58], [-5.21, 5.0, 37.57], [-3.08, 5.72, 37.56], [-1.03, 4.27, 37.56], [-2.06, 5.0, 35.62], [-2.02, 2.75, 35.62], [-4.19, 4.28, 35.62], [-5.2, 5.01, 33.68], [-3.07, 5.71, 33.64], [-1.05, 4.27, 33.65], [-2.06, 4.99, 31.71], [-1.98, 2.73, 31.56], [-4.2, 4.3, 31.66], [-5.23, 5.03, 29.81], [-2.98, 5.68, 29.7], [-0.97, 4.26, 29.76], [-1.0, 2.04, 41.43], [1.17, 2.72, 41.54], [-5.28, 7.29, 41.55], [-6.25, 7.97, 39.43], [-6.22, 5.72, 39.58], [0.01, 1.31, 39.58], [-1.01, 2.03, 37.57], [1.12, 2.76, 37.56], [-5.23, 7.24, 37.56], [-6.26, 7.97, 35.62], [-6.22, 5.71, 35.62], [0.0, 1.32, 35.62], [-1.02, 2.03, 33.63], [1.11, 2.75, 33.67], [-5.22, 7.26, 33.68], [-6.25, 7.98, 31.8], [-6.23, 5.74, 31.71], [0.03, 1.31, 31.66], [-0.84, 1.99, 29.63], [1.27, 2.85, 29.5], [-5.37, 7.29, 29.72]], "largest_force_eV_per_A": 0.062}, "notes_on_the_results": {"warnings": ["Alone, the slab of TiPtGe has states deep in its gap, as a face that isn't fully reconstructed does. Its bare levels, the dipole and the work may therefore be far from a real surface's, and so may the line-up where the crystals hardly bond."]}, "run_times": ["structure search with the learned potential PET-MAD and D3 (183 atoms): 341 s on 16 vCPUs (AMD EPYC).", "r²SCAN+rVV10 potentials and edges of a bulk crystal in our DFT code (3 atoms): 5 s on 16 vCPUs (AMD EPYC).", "HSE06 band edges of a bulk crystal in our DFT code (3 atoms): 8 s on 16 vCPUs (AMD EPYC).", "r²SCAN+rVV10 relaxation of a slab in our DFT code, 3 runs (84 to 183 atoms): 90 to 559 s each on 16 vCPUs (Intel Xeon).", "r²SCAN+rVV10 single point of a slab in our DFT code (183 atoms): 565 s on 60 vCPUs (AMD EPYC).", "r²SCAN+rVV10 single point of a slab in our DFT code, 2 runs (84 to 99 atoms): 117 to 255 s each on 16 vCPUs (Intel Xeon)."]}